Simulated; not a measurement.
{"title": "Diffusion of I through Mo₂C, as an interstitial", "series": ["I in conducting carbides, between the sites", "Light impurities in Mo₂C, between the sites"], "method": "Plane-wave PAW DFT in VASP 6.6.1, in a neutral periodic cell of the ideal crystal, of fixed size, with no spin–orbit coupling. The supercells have no spin, though PBEsol tested the guest's main structures for a moment. The learned potentials PET-OMat-S 1.0 and PET-MAD-S 1.6 proposed structures and shaped the optimiser's steps, and give none of the values. r²SCAN relaxed them with quicker settings: a coarse 2×2×2 k-mesh, a smearing of 0.2 eV, a cutoff of 400 eV, and softer PAW datasets, some with fewer semicore shells. Those also gave the guest's force constants, by central differences with the host held still. Its final energies are single points at 500 eV, with the recommended or harder datasets, on a 5×5×4 mesh in the coarse mesh's density (Harris's energy), extrapolated from a smearing of 0.1 eV to none. For those each structure was given any symmetry that it had within 0.1 Å, and stretched to those datasets' lattice, which was relaxed at 800 eV. r²SCAN+rVV10, PBEsol and RPBE gave single points at those structures on the coarse mesh, stretched to each one's own lattice (for r²SCAN+rVV10 only to first order, by the pressure), and take r²SCAN's correction for the mesh and its force constants. Each relaxed its own gases and elements.", "search": "Between them the potentials found 57 forms and tried 298 paths. r²SCAN's runs on those that could matter numbered 86 for single points, 3 for relaxations and 9 for searches for saddles. Each new saddle that converged was followed down to its ends. Twenty random cases were searched again, harder and from another seed but with the same potentials. They gave no path that was over 0.02 eV (1%) lower. The guest may push out a host atom that stays near, but the crystal has no other defect. In a real film, grain boundaries are often much faster than the lattice.", "definitions": "A migration barrier is the highest saddle of the lowest path found on which the guest can travel without end in those directions, over its lowest form. Directions are on the conventional cell's three axes. The diffusivity is a lone interstitial's, from harmonic transition-state theory for each hop found, summed over the crystal's network of them. It counts only the guest's own vibrations, and leaves out the host's, tunnelling, recrossing, expansion, melting and changes of phase. The theory fails where a barrier is under a few kT, and an error of 0.1 eV is 0.75 decades at 400 °C. The activation energy and D₀ are those of the tangent to ln D against 1/kT. The permeability is the interstitials' steady flux times a film's thickness, with 1 bar of each named gas on one side and no guest on the other. It assumes a dilute solution, surfaces in equilibrium with the gases, and that no compound of the guest forms, so under a reactive gas it's only a coefficient, to be scaled down to the guest's real activity. A relaxation volume is the defect's swelling of the crystal at a fixed shape: the rise in the cell's pressure times its volume, over the bulk modulus for an even scaling of the perfect crystal. A free crystal's can differ much where the crystal is anisotropic or its atoms shift under pressure, and a small one even in sign. The strain energy is roughly what the even swelling would release, and hasn't been taken off.", "known_errors": "We found no sound measurement for this sort of guest and host, so these values are unchecked. In tests, a still finer mesh moved barriers by up to 0.04 eV (3%) in eight cases, harder datasets at 600 eV by up to 0.01 eV (1%) in six, and a self-consistent density by as much in five. The fine mesh's own correction can be 0.2 eV (about 10%), so the path that the coarse one chose may not be quite the lowest. The cell's size wasn't tested. Relaxation volumes come from the coarse mesh, and were up to 12% off for five interstitials, and probably about 20% for copper's vacancy, though one doubtful test gave 50%. A hop that seemed to lie well under the highest had only one single point, which can miss its top.", "doubts": ["Some of these results are doubtful; see the notes after them."], "host": {"name": "Mo₂C", "structure": "anti-α-PbO₂ type", "space_group": "Pbcn (60)", "r²SCAN lattice constants, Å": [4.728, 6.056, 5.215], "r²SCAN bulk modulus, under a uniform stretch with no relaxation, GPa": 315, "supercell": "144 sites, about 12 Å or more from their images", "formation energy, eV per atom": {"r²SCAN": -0.17, "r²SCAN+rVV10": -0.17, "PBEsol": -0.2, "RPBE": -0.18}, "r²SCAN mean Bader charges, e": {"Mo": 0.77, "C": -1.54}}, "traps": "In r²SCAN, the C vacancy binds this guest by 1.41 eV. That vacancy isn't a plain one: with the guest a host atom leaves its site. In r²SCAN, the Mo vacancy binds this guest by 5.99 eV. That vacancy isn't a plain one: with the guest a host atom leaves its site. With vacancies in equilibrium, r²SCAN has at most about 10^-26 of the guests as interstitials at 400 °C. So a measured diffusivity would be that much lower, unless the guest moves faster with vacancies, which wasn't calculated. Such traps lower the effective diffusivity, but not the steady permeation by interstitials.", "values": {"migration barrier along [0 0 1], eV": {"static": {"r²SCAN": 1.31, "r²SCAN+rVV10": 1.33, "PBEsol": 1.27, "RPBE": 1.2}, "with zero-point energies": {"r²SCAN": 1.3, "r²SCAN+rVV10": 1.32, "PBEsol": 1.26, "RPBE": 1.19}}, "migration barrier within the (0 1 0) plane, eV": {"static": {"r²SCAN": 2.6, "r²SCAN+rVV10": 2.66, "PBEsol": 2.72, "RPBE": 2.47}, "with zero-point energies": {"r²SCAN": 2.6, "r²SCAN+rVV10": 2.65, "PBEsol": 2.71, "RPBE": 2.46}}, "migration barrier in all three dimensions, eV": {"static": {"r²SCAN": 2.77, "r²SCAN+rVV10": 2.83, "PBEsol": 2.94, "RPBE": 2.64}, "with zero-point energies": {"r²SCAN": 2.76, "r²SCAN+rVV10": 2.83, "PBEsol": 2.93, "RPBE": 2.63}}, "agreement": "r²SCAN, r²SCAN+rVV10, PBEsol and RPBE put the lowest static barrier from 1.20 to 1.33 eV, a spread of 10% of r²SCAN's value.", "diffusivity in the fastest direction": {"direction, in r²SCAN at 400 °C": "along [0 0 1]", "log₁₀ D, with D in m²/s": {"100 °C": {"r²SCAN": -24.8, "r²SCAN+rVV10": -25.0, "PBEsol": -24.3, "RPBE": -23.3}, "400 °C": {"r²SCAN": -17.0, "r²SCAN+rVV10": -17.1, "PBEsol": -16.7, "RPBE": -16.1}, "800 °C": {"r²SCAN": -13.4, "r²SCAN+rVV10": -13.4, "PBEsol": -13.1, "RPBE": -12.8}}, "activation energy at 400 °C, eV": {"r²SCAN": 1.29, "r²SCAN+rVV10": 1.32, "PBEsol": 1.27, "RPBE": 1.18}, "log₁₀ D₀ at 400 °C, with D₀ in m²/s": {"r²SCAN": -7.3, "r²SCAN+rVV10": -7.2, "PBEsol": -7.2, "RPBE": -7.3}}, "diffusivity in the slowest direction": {"direction, in r²SCAN at 400 °C": "along [0 1 0]", "log₁₀ D, with D in m²/s": {"100 °C": {"r²SCAN": -43.9, "r²SCAN+rVV10": -44.7, "PBEsol": -46.2, "RPBE": -42.1}, "400 °C": {"r²SCAN": -27.3, "r²SCAN+rVV10": -27.7, "PBEsol": -28.5, "RPBE": -26.3}, "800 °C": {"r²SCAN": -19.6, "r²SCAN+rVV10": -19.9, "PBEsol": -20.3, "RPBE": -19.0}}, "activation energy at 400 °C, eV": {"r²SCAN": 2.75, "r²SCAN+rVV10": 2.82, "PBEsol": 2.93, "RPBE": 2.62}, "log₁₀ D₀ at 400 °C, with D₀ in m²/s": {"r²SCAN": -6.7, "r²SCAN+rVV10": -6.6, "PBEsol": -6.5, "RPBE": -6.7}}, "log₁₀ of the permeability in the fastest direction, in atoms m⁻¹ s⁻¹": {"under I₂": {"100 °C": {"r²SCAN": -122.3, "r²SCAN+rVV10": -119.8, "PBEsol": -115.9, "RPBE": -122.8}, "400 °C": {"r²SCAN": -60.5, "r²SCAN+rVV10": -59.1, "PBEsol": -56.9, "RPBE": -60.8}, "800 °C": {"r²SCAN": -31.8, "r²SCAN+rVV10": -30.9, "PBEsol": -29.6, "RPBE": -32.0}}, "under HI and H₂": {"100 °C": {"r²SCAN": -124.0, "r²SCAN+rVV10": -121.3, "PBEsol": -117.7, "RPBE": -124.0}, "400 °C": {"r²SCAN": -61.6, "r²SCAN+rVV10": -60.2, "PBEsol": -58.1, "RPBE": -61.6}, "800 °C": {"r²SCAN": -32.7, "r²SCAN+rVV10": -31.8, "PBEsol": -30.5, "RPBE": -32.7}}}}, "the lowest form, in r²SCAN": {"form": "The guest lies 1.03 Å from the nearest site, which is one of C. Sites with no atom of their own within 0.7 Å: C (1.0 Å from the guest), Mo (1.2 Å from the guest). An atom of Mo (2.5 Å from the guest) lies off the sites, or shares one. An atom of C (3.1 Å from the guest) lies off the sites, or shares one.", "guest's nearest atoms' distances, Å": {"Mo": [2.45, 2.46, 2.52, 2.67, 2.68, 3.12, 3.17], "C": [2.8, 3.0, 3.13]}, "guest's Bader charge, e": -0.42, "guest's Bader volume, Å³": 19.6, "quanta of the guest's vibrations, meV": [19, 25, 33], "relaxation volume, Å³": 24.6, "strain energy of the fixed cell, eV": 0.33, "atoms around the guest (x y z from it, Å)": "Mo -0.41 -0.53 -2.36; Mo -0.98 1.62 1.56; Mo -0.23 -2.39 0.76; Mo 2.12 0.95 -1.32; Mo 2.09 -0.55 1.58; C 0.87 0.98 2.47; C -1.58 2.52 -0.32; Mo -2.71 0.98 -1.20; C 3.07 -0.59 -0.27; Mo 2.00 -2.14 -1.21; Mo -2.78 -0.60 1.51; C 0.83 1.02 -2.97; Mo -0.35 2.54 -2.08; Mo -0.32 -0.58 3.27; Mo 1.97 2.48 1.44; C -1.53 -2.09 2.35"}, "the highest saddle for travel along [0 0 1], in r²SCAN": {"on a hop in which": "the guest moves 0.79 Å", "form": "The guest lies 1.85 Å from the nearest site, which is one of Mo.", "guest's nearest atoms' distances, Å": {"Mo": [2.47, 2.49, 2.51, 2.52, 2.59, 2.6], "C": [2.54, 2.69, 2.82, 2.87, 3.14]}, "guest's Bader charge, e": -0.2, "guest's Bader volume, Å³": 17.6, "quanta of the guest's vibrations across the path, meV": [26, 31], "relaxation volume, Å³": 25.9, "strain energy of the fixed cell, eV": 0.37, "atoms around the guest (x y z from it, Å)": "Mo -1.66 0.04 -1.83; Mo 1.34 2.02 -0.59; Mo 1.23 0.18 2.18; Mo 1.36 -1.88 -0.98; C 2.50 0.32 0.33; Mo -1.48 1.81 1.13; Mo -1.60 -1.60 1.29; C -2.68 0.19 0.19; C -0.15 -1.38 -2.45; C -0.17 -2.85 0.20; C -0.15 -1.35 2.84; C -0.19 3.26 0.23; Mo 1.01 0.18 -3.26"}, "the highest saddle for travel within the (0 1 0) plane, in r²SCAN": {"on a hop in which": "an atom of C moves 2.87 Å and the guest moves 1.74 Å", "form": "The guest lies 1.73 Å from the nearest site, which is one of Mo. Sites with no atom of their own within 0.7 Å: Mo (1.7 Å from the guest), C (1.9 Å from the guest). An atom of Mo (2.5 Å from the guest) lies off the sites, or shares one. An atom of C (2.6 Å from the guest) lies off the sites, or shares one.", "guest's nearest atoms' distances, Å": {"Mo": [2.44, 2.47, 2.47, 2.62, 2.62, 2.7], "C": [2.63, 2.86, 2.95, 2.98, 3.02]}, "guest's Bader charge, e": -0.26, "guest's Bader volume, Å³": 18.0, "quanta of the guest's vibrations, meV": [24, 29, 30], "relaxation volume, Å³": 28.3, "strain energy of the fixed cell, eV": 0.44, "atoms around the guest (x y z from it, Å)": "Mo -0.91 -0.19 2.26; Mo -1.05 1.87 -1.21; Mo -0.67 -2.03 -1.23; Mo 1.90 1.49 1.01; Mo 1.84 -0.20 -1.86; C -2.29 -1.27 -0.27; Mo 1.79 -1.82 0.87; C 0.50 2.81 -0.01; C 2.94 -0.23 0.00; C 0.48 1.31 -2.63; C 0.53 1.34 2.66; Mo -0.70 2.78 1.71; C 0.52 -3.30 0.01; Mo -3.05 1.24 0.87"}, "the highest saddle for travel in all three dimensions, in r²SCAN": {"on a hop in which": "an atom of C moves 1.9 Å", "form": "The guest lies 1.28 Å from the nearest site, which is one of Mo. Sites with no atom of their own within 0.7 Å: Mo (1.3 Å from the guest), C (1.9 Å from the guest), C (2.5 Å from the guest). An atom of Mo (2.4 Å from the guest) lies off the sites, or shares one. An atom of C (2.8 Å from the guest) lies off the sites, or shares one. An atom of C (3.8 Å from the guest) lies off the sites, or shares one.", "guest's nearest atoms' distances, Å": {"Mo": [2.42, 2.46, 2.52, 2.57, 2.58, 3.04], "C": [2.69, 2.81, 3.12, 3.15]}, "guest's Bader charge, e": -0.38, "guest's Bader volume, Å³": 18.8, "quanta of the guest's vibrations, meV": [24, 26, 33], "relaxation volume, Å³": 28.8, "strain energy of the fixed cell, eV": 0.46, "atoms around the guest (x y z from it, Å)": "Mo 1.00 1.94 1.04; Mo 0.61 -0.62 -2.30; Mo 0.71 -2.32 0.66; Mo -1.99 0.91 -1.35; Mo -1.92 -0.56 1.62; C -0.55 1.03 2.42; C 2.72 -0.66 -0.26; Mo -1.86 -2.12 -1.15; C -3.05 -0.62 -0.22; C -0.60 0.99 -2.92; Mo 0.54 2.47 -1.95; Mo 2.89 1.08 -1.19; Mo 0.53 -0.57 3.29; Mo 2.95 -0.54 1.66; Mo -1.81 2.48 1.56"}, "path": {"about": "These hops can be repeated without end, with any steps between forms that differ by under 0.35 Å, which are taken to have no barrier and aren't listed. Energies here are r²SCAN's with the quicker settings, which can be 0.1 eV or more off, over form A, which is the lowest. A form with no energy wasn't fully relaxed in DFT, and its shape may be a learned potential's. A is in none of these hops, so the barrier includes their forms' height over it, and reaching them from A may cost more.", "forms": {"A": {"energy, eV": 0.0, "form": "The guest lies 1.03 Å from the nearest site, which is one of C. Sites with no atom of their own within 0.7 Å: C (1.0 Å from the guest), Mo (1.2 Å from the guest). An atom of Mo (2.5 Å from the guest) lies off the sites, or shares one. An atom of C (3.1 Å from the guest) lies off the sites, or shares one.", "guest's nearest atoms' distances, Å": {"Mo": [2.45, 2.46, 2.52, 2.67, 2.68, 3.12, 3.17], "C": [2.8, 3.0, 3.13]}}, "B": {"energy, eV": null, "form": "The guest lies 1.63 Å from the nearest site, which is one of Mo. Sites with no atom of their own within 0.7 Å: Mo (1.6 Å from the guest), Mo (1.6 Å from the guest). An atom of Mo (2.4 Å from the guest) lies off the sites, or shares one. An atom of Mo (2.4 Å from the guest) lies off the sites, or shares one.", "guest's nearest atoms' distances, Å": {"Mo": [2.44, 2.44, 2.55, 2.58, 2.74, 2.84, 3.09], "C": [2.65, 2.68, 2.83, 2.92]}}, "C": {"energy, eV": null, "form": "The guest lies 1.9 Å from the nearest site, which is one of Mo.", "guest's nearest atoms' distances, Å": {"Mo": [2.48, 2.49, 2.52, 2.53, 2.57, 2.57], "C": [2.56, 2.64, 2.82, 2.88, 3.03]}}, "D": {"energy, eV": null, "form": "The guest lies 1.53 Å from the nearest site, which is one of Mo. Sites with no atom of their own within 0.7 Å: Mo (1.5 Å from the guest), Mo (1.5 Å from the guest). An atom of Mo (2.4 Å from the guest) lies off the sites, or shares one. An atom of Mo (2.4 Å from the guest) lies off the sites, or shares one.", "guest's nearest atoms' distances, Å": {"Mo": [2.42, 2.42, 2.56, 2.57, 2.89, 2.95, 2.96, 3.09], "C": [2.64, 2.68, 2.75, 2.82, 3.1]}}}, "hops": [{"from": "B", "to": "C", "in which": "the guest moves 0.79 Å", "top, eV": 1.31}, {"from": "C", "to": "B", "in which": "the guest moves 0.79 Å", "top, eV": 1.31}, {"from": "D", "to": "D", "in which": "the guest moves 1.13 Å", "top, eV": 1.08}]}, "notes_on_the_results": {"doubts": ["This crystal has empty places, and in the lowest interstitial at least one of its atoms has left its own site, which may take a high barrier. The values assume that such an atom stays near, though it may go off altogether and leave the guest with a vacancy. By the quicker settings, the guest in the undisturbed crystal lies about 1.3 eV higher, and would have a higher solution energy, a stronger binding to vacancies and perhaps a lower barrier, by up to that much.", "The fixed cell holds 0.33 eV of strain with the lowest interstitial, and in a larger one its energy would probably be lower by half of that or more.", "The fixed cell holds 0.37 eV of strain with the highest saddle, and in a larger one its energy would probably be lower by half of that or more.", "The fixed cell holds 0.44 eV of strain with the highest saddle of a further direction, and in a larger one its energy would probably be lower by half of that or more.", "The fixed cell holds 0.46 eV of strain with the highest saddle of a further direction, and in a larger one its energy would probably be lower by half of that or more.", "At a limiting saddle it's mostly the host's atoms that move, so its prefactor assumes a quantum of 20 meV for them."]}, "run_times": ["a perfect crystal, relaxed in r²SCAN in VASP, 4 runs (1 to 12 atoms): 68 to 1,461 s each on 32 vCPUs (AMD EPYC, Intel Xeon).", "a perfect crystal, relaxed in PBEsol in VASP, 3 runs (1 to 12 atoms): 40 to 819 s each on 32 vCPUs (AMD EPYC).", "a perfect crystal, relaxed in RPBE in VASP, 3 runs (1 to 12 atoms): 35 to 902 s each on 32 vCPUs (AMD EPYC, Intel Xeon).", "a perfect crystal, relaxed in r²SCAN+rVV10 in VASP, 3 runs (1 to 12 atoms): 50 to 835 s each on 32 vCPUs (AMD EPYC, Intel Xeon).", "a reference gas, relaxed in r²SCAN in VASP, with its vibrations, 3 runs (2 atoms): 191 to 381 s each on 16 vCPUs (AMD EPYC, Intel Xeon).", "a reference gas, relaxed in PBEsol in VASP, with its vibrations, 3 runs (2 atoms): 65 to 195 s each on 16 vCPUs (AMD EPYC).", "a reference gas, relaxed in RPBE in VASP, with its vibrations, 3 runs (2 atoms): 65 to 102 s each on 16 vCPUs (AMD EPYC).", "a reference gas, relaxed in r²SCAN+rVV10 in VASP, with its vibrations, 3 runs (2 atoms): 435 to 550 s each on 16 vCPUs (AMD EPYC, Intel Xeon).", "single points in r²SCAN and r²SCAN+rVV10 in VASP, with Bader charges by critic2, and r²SCAN's levels on the fine mesh, 9 runs (144 to 145 atoms): 6,615 to 19,229 s each on 32 vCPUs (AMD EPYC, Intel Xeon).", "a PBEsol single point in VASP, on the coarse mesh, 9 runs (144 to 145 atoms): 761 to 2,243 s each on 16 vCPUs (AMD EPYC, Intel Xeon).", "a RPBE single point in VASP, on the coarse mesh, 9 runs (144 to 145 atoms): 1,006 to 2,512 s each on 16 vCPUs (AMD EPYC, Intel Xeon).", "a search for forms and paths with the learned potential PET-OMat-S 1.0, which only proposes structures (145 atoms): 3,306 s on 8 vCPUs (AMD EPYC).", "a search for forms and paths with the learned potential PET-MAD-S 1.6, which only proposes structures (145 atoms): 3,337 s on 8 vCPUs (AMD EPYC).", "the choice of the next runs, with any further paths from the learned potential PET-OMat-S 1.0, 16 runs: 2 to 380 s each on 4 vCPUs (AMD EPYC, Intel Xeon).", "a r²SCAN single point in VASP, to screen a proposed structure, 86 runs (145 atoms): 1,165 to 5,014 s each on 16 vCPUs (AMD EPYC, Intel Xeon).", "a r²SCAN relaxation in VASP, with the guest's force constants, 3 runs (145 atoms): 2,284 to 5,524 s each on 32 vCPUs (AMD EPYC).", "a r²SCAN search for a saddle in VASP, with the guest's force constants and a descent to its ends, 9 runs (145 atoms): 8,946 to 30,858 s each on 32 vCPUs (AMD EPYC, Intel Xeon).", "PBEsol single points in VASP, with and without spin, 2 runs (145 atoms): 3,873 to 4,592 s each on 16 vCPUs (AMD EPYC)."]}